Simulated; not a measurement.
{"formula": "WNi2Pt", "space_group": "Pnma", "property": "plasma frequency and Fermi velocity", "method": {"name": "r²SCAN", "program": "The DFT code and BoltzTraP2 26.3.1", "known_error": "In our tests on 28 metals, its plasma frequencies missed the measured ones by 13% in the median and were mostly too high, most of all in the magnets Fe and FeSn, at 1.7 and 2.6 times the measured."}, "notes": ["BoltzTraP2 interpolated the bands from 448 irreducible k-points. The sums over the Fermi surface are at 300 K, without spin–orbit coupling. The plasma frequency is Drude's, unscreened. All electrons are taken to have one mean free path λ, which isn't calculated. Correlations that make electrons heavier are left out."], "values": {"plasma_frequency_eV": 3.49, "rms_fermi_velocity_1e5_m_per_s": 3.24, "resistivity_times_mean_free_path_1e-16_ohm_m2": 14.4, "lowest_plasma_frequency_eV": 2.27, "highest_plasma_frequency_eV": 4.75, "resistivity_times_mean_free_path_along_best_axis_1e-16_ohm_m2": 7.89, "resistivity_times_mean_free_path_along_worst_axis_1e-16_ohm_m2": 31.6}, "structure": {"cell": {"a": 9.242, "b": 4.312, "c": 5.161}, "sites": [["W", "4c", 0.0745, 0.25, 0.2347], ["Ni", "4c", 0.0769, 0.25, 0.7545], ["Ni", "4c", 0.3345, 0.25, 0.4985], ["Pt", "4c", 0.3298, 0.25, 0.9957]], "relaxed_in": "r²SCAN", "starting_structure": "a guess, made by putting other elements into another crystal's structure, and relaxing or resizing it with learned potentials"}, "ground_state": {"method": "r²SCAN", "program": "dft", "energy_above_hull_meV_per_atom": 0, "magnetic_order": "none"}, "notes_on_the_results": {"notes": ["The plasma frequency is 4.75 eV along c, 2.95 along b and 2.27 along a, with a root mean square of 3.49. On their own k-mesh, these sums have 0.57 states per eV and atom at the Fermi level.", "The resistivity times λ is 7.89 × 10⁻¹⁶ Ω m² along c, 20.0 along b and 31.6 along a, with a harmonic mean of 14.4."]}, "run_times": {"this_property": ["r²SCAN single point with band energies, 5 runs (16 atoms, 252 k-points): from 17 s (bands at 75 k-points) to 36 s (bands at 448 k-points) on 16 vCPUs (AMD EPYC), summing to 2.4 min.", "BoltzTraP2, band interpolation and Boltzmann transport, 3 runs (16 atoms, 9 bands): from 3 s (75 irreducible k-points) to 5 s (448 irreducible k-points) on 4 vCPUs (Intel Xeon), summing to 12 s.", "Together these used 39 vCPU-minutes."]}}